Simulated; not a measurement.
{"series": "F at the Σ19 (116)[1-10] symmetric tilt boundary of bcc metals", "what_changes": "the host", "about": "These values are gathered from the members' own records, and the series may have further members that aren't given here. A pair of members is compared in the methods that have both. The methods disagree on it if two put it in opposite orders, each by more than any stated margin, and it's otherwise too close to tell if one is within that margin. Signs are counted likewise. A percentage is null where the mean size is within the margin. Agreement between methods doesn't show that they're right.", "quantities": [{"quantity": "segregation energy, in eV: the guest's lowest form at the boundary less its lowest in the bulk, so negative where it's bound", "methods_and_checks": ["r²SCAN relaxations, from a learned potential's search, with the other methods as single points on those structures, scaled to their own lattices. They're at 0 K, with one guest in a small periodic cell. In our tests on 14 cases in metals, twice the area moved the lowest segregation energy by 0.04 eV on average (6% of the mean size, and at most 0.20 eV), and the change in the work of separation by 0.05 eV on average (5% of the mean size, and at most 0.39 eV). Harder searches on other potentials found a form over 0.05 eV lower, in the bulk or at the boundary, in none of 40 random cases, and on the faces in 1 of 40. This sort missed its lab check, of segregation energies in metals. Differences between guests' enthalpies in one metal were off by 0.43 eV, or 139% of their measured size. The median of three of our higher-energy boundaries stood for a polycrystal. Ours is the lowest site's energy at 0 K, while a measurement is made hot, and averages over many sites."], "members": [{"member": "Mo", "r²SCAN": -3.15, "PBEsol": -3.07, "RPBE": -2.9}, {"member": "W", "r²SCAN": -3.92, "PBEsol": -3.75, "RPBE": -3.61}], "agreement": {"margin": 0.05, "all methods": {"on_each_member's_sign": {"agree": 2, "disagree": 0}, "on_each_pair's_order": {"agree": 1, "disagree": 0}}, "PBEsol against r²SCAN": {"on_each_member's_sign": {"agree": 2, "disagree": 0}, "on_each_pair's_order": {"agree": 1, "disagree": 0}, "mean_difference": 0.125, "mean_absolute_difference_as_percent_of_the_mean_size": 3.5, "mean_absolute_difference_in_changes_between_members_as_percent_of_their_mean_size": 11.7}, "RPBE against r²SCAN": {"on_each_member's_sign": {"agree": 2, "disagree": 0}, "on_each_pair's_order": {"agree": 1, "disagree": 0}, "mean_difference": 0.28, "mean_absolute_difference_as_percent_of_the_mean_size": 7.9, "mean_absolute_difference_in_changes_between_members_as_percent_of_their_mean_size": 7.8}}}, {"quantity": "change in the ideal work of separation, in eV for each guest, when the boundary is parted into two free faces, with the guest in its lowest form on or just under either face", "methods_and_checks": ["r²SCAN relaxations, from a learned potential's search, with the other methods as single points on those structures, scaled to their own lattices. They're at 0 K, with one guest in a small periodic cell. In our tests on 14 cases in metals, twice the area moved the lowest segregation energy by 0.04 eV on average (6% of the mean size, and at most 0.20 eV), and the change in the work of separation by 0.05 eV on average (5% of the mean size, and at most 0.39 eV). Harder searches on other potentials found a form over 0.05 eV lower, in the bulk or at the boundary, in none of 40 random cases, and on the faces in 1 of 40. This sort passed its lab check, of the sign of a guest's effect on cohesion in metals. Most of those measurements are loose, and the size of the change is unchecked."], "members": [{"member": "Mo", "r²SCAN": -2.57, "PBEsol": -2.58, "RPBE": -2.69}, {"member": "W", "note": "In r²SCAN, on the faces, the cell without the guest is magnetic, which may be an artefact.", "r²SCAN": -3.33, "PBEsol": -3.29, "RPBE": -3.55}], "agreement": {"margin": 0.05, "all methods": {"on_each_member's_sign": {"agree": 2, "disagree": 0}, "on_each_pair's_order": {"agree": 1, "disagree": 0}}, "PBEsol against r²SCAN": {"on_each_member's_sign": {"agree": 2, "disagree": 0}, "on_each_pair's_order": {"agree": 1, "disagree": 0}, "mean_difference": 0.015, "mean_absolute_difference_as_percent_of_the_mean_size": 0.8, "mean_absolute_difference_in_changes_between_members_as_percent_of_their_mean_size": 6.6}, "RPBE against r²SCAN": {"on_each_member's_sign": {"agree": 2, "disagree": 0}, "on_each_pair's_order": {"agree": 1, "disagree": 0}, "mean_difference": -0.17, "mean_absolute_difference_as_percent_of_the_mean_size": 5.8, "mean_absolute_difference_in_changes_between_members_as_percent_of_their_mean_size": 13.2}}}]}